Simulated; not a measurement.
{"property": "local vibrational modes of a defect", "host": "4H-SiC", "formula": "SiC", "defect": "Al on a site of C", "symbol": "Al_C", "charge": "+4", "space_group_of_the_host": "P6_3mc", "series": ["Local modes of an atom on a site of C in 4H-SiC", "Local modes of Al_C in 4H-SiC, by charge", "Local modes of Al_C(+4) across hosts"], "method": "Every value is calculated by DFT, and not measured, in the plane-wave PAW program VASP 6.6.1, and is in the meta-GGA r²SCAN unless it's under another method's name. The cell has 160 sites, on the lattice of r²SCAN in our DFT code, with one mean-value k-point, a cutoff of 500 eV and the PAW files Al, C_GW_new and Si. Its charge has a uniform background, and its forces no correction for that. Each run began with a rough one in PBEsol, from neutral atoms, whose mismatch in charge can set off a BRMIX warning there. The form and spin that it starts from were the lowest at this charge in HSE06, in a search of many sites, shapes and spins in our DFT code, in which this charge is stable for some Fermi levels. That leaves out states whose carrier spreads into the host's bands. Such a search misses a lower form in about 4% of cases. r²SCAN relaxed that start, and moved the light atom (Al#1) by ±0.02 Å along three axes. The other force constants began as the perfect supercell's in r²SCAN, with guessed springs for new bonds. Those that a local mode needs were then calculated, by further moves along it, until at least 95% of it lay along calculated moves. That analysis is by our own code. To compare methods, r²SCAN, the screened hybrid HSE06 and the GGAs PBEsol and RPBE were each set to relax the defect in a cell of 96 sites with one k-point, and to move one light atom there along its stiffest axis. All keep that one lattice. Each method's own would change its values. There is no dispersion term, spin–orbit coupling, temperature or zero-point expansion of the lattice.", "lab_check": "For modes of heavier atoms, r²SCAN passed a check against 45 measured lines in semiconductors, with none in an oxide. It found no mode for one. Its harmonic values of the rest were 2.0% off on average and 9% at worst, and its changes between defects in one host were 8% off, with the right sign in 269 of the 270 that were over 3%. HSE06 was about 2% off, and PBEsol and RPBE 3 to 4% too low. Over both H and heavier atoms, 45 isotope shifts were 4.6% off. Most of the measured lines were read in abstracts, reviews and tables, and no mode in a gap of the host's bands was among them.", "known_error": "Most defects' modes in such crystals differ by under 3% between this cell and a smaller one. But among those for which the smaller was given up, as here, they differed by up to 15%, and no cell larger than this one was tried. Harder PAW files at 950 eV changed 115 defects' modes by 0.5% on average and 7% at most. Moving every atom changed three defects' by at most 0.2%. A mode near a band's edge can count as local in one cell and not in another, and one can be missed if it's weakly localised, above all in a gap, or if it lies mostly on a displaced neighbour. Under 1,000 cm⁻¹ HSE06's values, which come from its forces, are now and then rough. ", "definitions": "A local mode here lies outside the perfect crystal's phonon bands (over 1% above their top, or in a gap and 2.5% clear of them), and has at least 30% of its kinetic energy on the light atoms and their neighbours. The defect's other atoms may have modes of their own, which are given apart, and only where they were calculated and lie over 2% above the bands. The point group is that of the atoms within about 3 Å of the defect, to 0.05 Å. Modes that it makes degenerate are given as one, at their mean, since the cell's shape and its k-points can split them, and can lower the point group too. Wavenumbers are harmonic unless they're called anharmonic, and are for each element's commonest isotope. Whether a mode shows in infrared absorption or Raman scattering isn't calculated. A light atom's force constants and own wavenumbers are with every other atom held, along its three principal axes, and aren't lines of a spectrum. Its quartiles are those of the wavenumbers among which its kinetic energy along that axis is shared once all atoms move. Inside the host's bands these are rough, since they rest mostly on the perfect crystal's force constants, and are no sharp lines. A small v is a vacancy.", "notes": ["In the search this charge was not stable in r²SCAN, so it may not occur in equilibrium.", "A smaller cell, of 96 sites, was tried first and given up. A light atom's bond came out 1.0% off the search's."], "structure_in_r²SCAN": {"shape": "One Al lies between the sites, with 3 C at 1.99 to 2.13 Å and 5 Si at 2.30 to 2.59 Å. A 4-fold site of C is empty, 1.40 Å from the Al. Of the host's other atoms, these have drawn together: Si–Si from 3.08 to 2.54 Å, Si–Si from 3.08 to 2.54 Å and Si–C from 3.15 to 2.17 Å.", "point_group": "Cs", "atoms_Å": {"Al#1": "0.000 0.000 0.000", "C#2": "-0.004 0.510 -1.920", "C#3": "1.516 1.372 0.549", "C#4": "-1.522 1.377 0.552", "Si#5": "1.825 -0.387 1.340", "Si#6": "-1.828 -0.387 1.339", "Si#7": "-0.005 -1.360 -2.166", "Si#8": "1.634 1.450 -1.382", "Si#9": "-1.638 1.450 -1.382"}, "largest_force_left_eV/Å": 0.009}, "electrons_in_r²SCAN": {"net_spin_μB": 1, "moments_in_the_atoms'_spheres_μB": {"Si#5": 0.12, "Si#6": 0.11}, "least_gap_within_one_spin_at_the_k_point_eV": 1.2, "energies_of_other_net_spins_above_it_unrelaxed_with_96_sites_and_one_k_point_eV": {"3 μB": 2.32}}, "top_of_the_host's_phonon_bands_in_r²SCAN": "956 cm⁻¹, from the force constants of a perfect cell of 160 sites. Those lack the long-range field of the longest longitudinal optical waves, which may lie higher, or in a gap. Without that field a gap among the optical bands can also close, and a mode in it then isn't listed.", "local_modes": "In r²SCAN none was found about Al#1, whose motion is shared among the host's own modes, or only weakly localised.", "light_atoms_in_r²SCAN": [{"atom": "Al#1", "neighbours_Å": {"C#2": 1.986, "C#3": 2.117, "C#4": 2.125, "Si#5": 2.297, "Si#6": 2.299, "Si#7": 2.558, "Si#8": 2.585, "Si#9": 2.588}, "principal_axes": [{"axis": "-0.03 0.16 -0.99", "force_constant_eV/Å²": 21.3, "own_wavenumber_cm⁻¹": 463, "quartiles_cm⁻¹": [290, 440, 540]}, {"axis": "-1.00 -0.01 0.03", "force_constant_eV/Å²": 17.9, "own_wavenumber_cm⁻¹": 425, "quartiles_cm⁻¹": [270, 360, 510]}, {"axis": "0.01 -0.99 -0.16", "force_constant_eV/Å²": 6.84, "own_wavenumber_cm⁻¹": 262, "quartiles_cm⁻¹": [190, 190, 240]}]}], "own_wavenumber_of_Al#1_along_its_stiffest_axis": {"by_method_with_96_sites_and_one_k_point_cm⁻¹": {"r²SCAN": 465, "HSE06": 462, "PBEsol": 447, "RPBE": 450, "r²SCAN with harder PAW files at 950 eV": 467}, "methods'_range_as_%_of_their_mean": 3.9}, "bonds_by_method_with_96_sites_and_one_k_point_Å": {"Al#1–C#2": {"r²SCAN": 1.986, "HSE06": 1.99, "PBEsol": 2.002, "RPBE": 2.007, "r²SCAN with harder PAW files at 950 eV": 1.982}}, "host_crystal": {"primitive_cell_Å": ["3.0779 0.0000 0.0000", "-1.5390 2.6655 0.0000", "0.0000 0.0000 10.0772"], "supercell_matrices": {"160 sites": [[0, 4, 0], [2, -1, -1], [-5, -2, 0]], "96 sites": [[4, 2, 0], [-2, 2, 0], [1, 2, 1]]}}, "run_times": ["r²SCAN relaxation, force constants and local modes, in VASP, in the small cell (96 atoms): 2,091 s on 16 vCPUs (AMD EPYC).", "r²SCAN relaxation, force constants and local modes, in VASP, in the main cell (160 atoms): 3,359 s on 16 vCPUs (AMD EPYC).", "r²SCAN relaxation and displacements, in VASP, in the small cell (96 atoms): 1,439 s on 16 vCPUs (AMD EPYC).", "HSE06 relaxation and displacements, in VASP, in the small cell (96 atoms): 1,247 s on 32 vCPUs (Intel Xeon).", "PBEsol relaxation and displacements, in VASP, in the small cell (96 atoms): 598 s on 16 vCPUs (AMD EPYC).", "RPBE relaxation and displacements, in VASP, in the small cell (96 atoms): 417 s on 16 vCPUs (AMD EPYC).", "r²SCAN relaxation and displacements, in VASP, in the small cell, with harder PAW files at 950 eV (96 atoms): 9,170 s on 16 vCPUs (Intel Xeon).", "r²SCAN single point at another spin, in VASP, in the small cell (96 atoms): 157 s on 16 vCPUs (Intel Xeon)."]}